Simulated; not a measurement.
{"formula": "CuSbSe", "space_group": "Pnma", "property": "Bader charges", "method": {"name": "r²SCAN, with Bader's analysis of the density", "program": "our DFT code", "known_error": "In our tests on over 100 crystals, our DFT code's and VASP's mean charges of an element differed by 0.01 e in the median, and by about 0.3 e at most, in perchlorates, where our DFT code's match a calculation with all the electrons."}, "notes": ["A Bader charge is not an oxidation state: in a salt it's usually smaller, and in an alloy it also counts how the atoms share the space.", "Our own script averages the atoms' charges, and gives any maximum of the density on a bond between two like atoms of a non-metal or metalloid to those atoms.", "Electrons between the atoms, as in an electride, count as an atom's unless the density has a maximum there.", "The values leave out spin–orbit coupling.", "The remaining notes are on the crystal's structure and ground state.", "r²SCAN puts Cu's and Ag's filled d levels too high, so such a compound's gap is typically 0.6 to 1.1 eV too narrow, and can close."], "structure": {"cell": {"a": 12.319, "b": 4.122, "c": 5.862}, "sites": [["Cu", "4c", 0.1805, 0.25, 0.0625], ["Sb", "4c", 0.0173, 0.25, 0.3347], ["Se", "4c", 0.3223, 0.25, 0.3449]], "relaxed_in": "r²SCAN", "starting_structure": "a guess, made by putting other elements into another crystal's structure, and relaxing or resizing it with learned potentials"}, "values": {"mean_charges_e": {"Cu": 0.34, "Sb": 0.3, "Se": -0.64}, "mean_basin_volumes_Å3": {"Cu": 16.1, "Sb": 30.1, "Se": 28.3}}, "ground_state": {"method": "r²SCAN", "program": "our DFT code", "energy_above_hull_meV_per_atom": 0, "magnetic_order": "none"}, "run_times": {"this_property": ["Our DFT code, r²SCAN single point with Bader charges (12 atoms, 288 k-points): 40 s on 4 vCPUs (AMD EPYC)."]}}